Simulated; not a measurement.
{"material": "P-3m1 TiSe₂(0001) on Pbam PbZrO₃(011)", "family": "metals on semiconductors and insulators", "design": {"substrate": "PbZrO3", "film": "TiSe2", "fit": 1}, "method": "One abrupt interface between two stoichiometric slabs in vacuum, at 0 K, with the film strained to the substrate. Indices are on the axes of each space group's standard setting. Each crystal was relaxed beforehand in r²SCAN+rVV10 in VASP. The learned potential PET-MAD ranked its faces and endings, and with D3 chose the arrangement, and but for magnetic metals and some other magnets set the film's thinning and inner displacements and each slab's far face, which DFT holds as they are. r²SCAN+rVV10 in our DFT code (PAW, 480 eV, dipole correction) relaxed up to 6 Å on each side of the interface, and the same atoms of each slab alone, for up to three pairs of endings. The values are those of the pair with the highest work of separation less the cost of its two cuts, which is the potential's less what the bare slabs gain in DFT. Band edges are those of the unstrained bulk crystals in HSE06, plus any spin–orbit shift from r²SCAN in VASP, lined up by the atoms' potentials in each slab's middle, and followed to the interface along any field there.", "check_against_measurements": {"summary": "The barriers were compared with published measurements on 249 pairs, whatever face was measured and with a pair's two barriers related by its measured gap, and were 0.45 eV off for electrons and 0.53 for holes (root mean square), with the largest misses on wide gaps. Their differences between two substrates under one metal beat predicting none, though for electrons only narrowly without the gaps of over 5 eV, but those between two metals on one substrate didn't: they were 0.44 eV off against 0.38, though 70% of those measured at 0.2 eV or more had the right sign. The works were compared with those of 62 pairs, mostly from liquid drops on ceramics or glass and then raised by 28% (the median by which the solid metals' calculated surface energies exceed their liquids' measured surface tensions), and were 0.76 J/m² too high on average, most of all on nitrides, SiC and diamond, and their differences were worse than predicting none (1.04 against 0.54 J/m²). The dipole is unchecked. Where two metals' barriers were calculated to differ by 0.65 eV or more, the measured difference was typically a third of that, so a ranking of metals is the calculation's, and may not hold in real contacts. The 25 electron barriers that were calculated at 0.6 eV or less, with 1.5 eV or more for holes, were 0.5 eV too low on average. About a fifth of the library was added after this comparison: most of its magnets, ordered alloys and semimetals, every crystal of over 24 atoms, and those with Pr, Nd or a noble gas. Eleven electron barriers with those metals, seven of them Cr's, were then 0.77 eV off, or 0.43 without Cr on BN, which was 2.2 eV too low. Three more were stopped unfinished.", "properties": {"electron barrier": {"bar": "missed, with an error in a change of substrate of 0.63 eV, against a bar of 0.40 and 1.31 for predicting no change", "least_change_taken_as_resolved": "0.65 eV"}, "hole barrier": {"bar": "missed, with an error in a change of substrate of 0.80 eV, against a bar of 0.40 and 1.71 for predicting no change", "least_change_taken_as_resolved": "0.8 eV"}}, "failed": {"a barrier's change between two metals on one substrate": "an error of 0.44 eV, against a bar of 0.40 and 0.38 for predicting no change", "work of separation": "an error in a change of 1.04 J/m², against a bar of 0.45 and 0.54 for predicting no change"}}, "known_limit": "Against measurements of liquid metals on crystals with a gap, this method's works of separation did worse than predicting no change. They are those of ideal, clean faces, and can be many times the measured ones, above all on diamond, SiC and nitrides.", "warnings": ["Only those faces of PbZrO₃ that have small cells were tried, so it may have one of lower energy.", "Nothing tests how far the two crystals would react in time, or whether this interface could be grown. Other faces, endings or oxygen contents can give very different values."], "caution": "Some of these results are doubtful; see the notes after them.", "substrate": {"formula": "PbZrO3", "space_group": "Pbam", "lattice_lengths_A": [5.88, 11.804, 8.193], "face": "(011)", "cells_in_the_ending": 1, "outer_planes_before_relaxing": "O, O at 0.4 Å, Pb₂Zr₂O at 1.1 Å, O at 1.4 Å (the cut goes through a plane of O₂, and leaves it partly filled, with O)", "on_the_relaxed_bare_face": "each element's outermost atom lies at a depth of 0.0 Å for O, 0.8 Å for Pb and 1.5 Å for Zr", "hse06_gap_eV": 3.53, "r2scan_rvv10_gap_without_spin_orbit_coupling_eV": 3.12, "spin_orbit_coupling_included": true, "bare_ionisation_energy_eV": 6.68, "bare_electron_affinity_eV": 3.15}, "film": {"formula": "TiSe2", "space_group": "P-3m1", "lattice_lengths_A": [3.546, 3.546, 6.074], "face": "(0001)", "cells_in_the_ending": 1, "outer_planes_before_relaxing": "Se, Ti at 1.5 Å", "on_the_relaxed_bare_face": "each element's outermost atom lies at a depth of 0.0 Å for Se and 1.5 Å for Ti", "note": "The lattice lengths are the unstrained crystal's, and the bare levels the strained film's.", "bare_work_function_eV": 5.47}, "fit": "8 cells of TiSe₂(0001) on 1 of PbZrO₃(011), with [1-100] along [100], in 84.5 Å² and 168 atoms; the film is strained by +1.3% and −4.3% in the plane and +1.6% along its normal", "values": {"electron_barrier_eV": 2.33, "hole_barrier_eV": 1.2, "work_of_separation_J_per_m2": 0.28, "shortest_distance_across_A": 2.91, "interface_dipole_eV": -0.0}, "standard_errors": {}, "definitions": {"electron_barrier_eV": "The substrate's conduction edge less the Fermi level.", "hole_barrier_eV": "The Fermi level less the substrate's valence edge.", "work_of_separation_J_per_m2": "The energy to part the interface into two relaxed slabs, with the film still strained.", "shortest_distance_across_A": "The shortest distance between an atom of the substrate and one of the film.", "interface_dipole_eV": "How far joining raises the film's levels against the substrate's, from where a common vacuum level puts them."}, "search": ["the learned potential PET-MAD, with D3's dispersion, relaxed 32 placings, and has a work of separation of 0.36 J/m² for this one", "PbZrO₃ ends, before relaxing and in one cell of its face, in O, O at 0.4 Å, Pb₂Zr₂O at 1.1 Å, O at 1.4 Å (the cut goes through a plane of O₂, and leaves it partly filled, with O)", "TiSe₂ ends, before relaxing and in one cell of its face, in Se, Ti at 1.5 Å"], "other_endings": [], "bonding": "shortest distance across 2.91 Å (Se–O, the film's atom first); contacts within 1.17 times their covalent radii and 0.7 Å of both atoms' shortest: none", "structure": {"cell_A": [[5.88, 0.0, 0.0], [0.0, 14.369, 0.0], [0.0, 0.0, 46.08]], "symbols": "O O O Pb Zr Zr Pb O O O O O O Pb Zr Zr Pb O O O O O O Pb Zr Zr Pb O O O O O O Pb Zr Zr Pb O O O O O O Pb Zr Zr Pb O O O O O O Pb Zr Zr Pb O O O O O O Pb Zr Zr Pb O O O O O O Pb Zr Zr Pb O O O O O O Pb Zr Zr Pb O O O O O O Pb Zr Zr Pb O O O O O O Pb Zr Zr Pb O O O O O O Pb Zr Zr Pb O O O Se Ti Se Se Ti Se Se Ti Se Se Ti Se Se Ti Se Se Ti Se Se Ti Se Se Ti Se Se Ti Se Se Ti Se Se Ti Se Se Ti Se Se Ti Se Se Ti Se Se Ti Se Se Ti Se", "substrate_atoms": 120, "positions_from_the_learned_potential_A": [[1.96, 10.78, 6.86], [0.89, 3.33, 7.17], [4.57, 1.22, 8.28], [2.0, 8.69, 7.6], [1.45, 4.72, 8.43], [1.52, 11.81, 8.43], [0.79, 1.23, 7.61], [4.01, 8.55, 8.51], [3.12, 5.75, 8.48], [0.09, 5.98, 9.01], [2.85, 13.03, 9.18], [5.7, 12.73, 8.86], [1.38, 10.15, 9.56], [4.3, 3.12, 9.79], [4.31, 6.91, 9.7], [4.43, 14.15, 9.72], [4.56, 10.31, 9.97], [1.88, 3.51, 9.97], [0.41, 0.81, 10.37], [3.37, 1.28, 10.81], [2.67, 7.77, 10.91], [5.53, 8.26, 10.93], [4.08, 5.46, 11.33], [1.14, 13.05, 11.59], [1.47, 9.3, 11.52], [1.48, 2.12, 11.49], [1.73, 5.79, 11.64], [4.64, 13.19, 11.68], [0.06, 10.75, 12.12], [3.02, 10.55, 12.14], [5.81, 3.18, 12.36], [2.87, 3.15, 12.76], [1.62, 0.63, 12.97], [4.65, 8.09, 13.16], [4.36, 11.72, 13.18], [4.46, 4.53, 13.18], [4.13, 0.97, 13.2], [1.18, 8.43, 13.39], [2.76, 5.79, 13.73], [5.7, 6.01, 13.89], [0.18, 12.67, 14.16], [3.12, 12.9, 14.32], [4.7, 10.26, 14.66], [1.75, 3.35, 14.85], [1.42, 14.15, 14.87], [1.52, 6.97, 14.87], [1.23, 10.59, 14.89], [4.26, 3.68, 15.09], [2.94, 1.21, 15.39], [0.0, 1.1, 15.56], [2.94, 8.07, 15.86], [0.0, 7.95, 16.03], [1.32, 5.48, 16.33], [4.17, 12.94, 16.52], [4.46, 2.2, 16.54], [4.36, 9.38, 16.55], [4.69, 5.82, 16.56], [1.76, 13.28, 16.76], [0.18, 10.64, 17.1], [3.12, 10.86, 17.25], [2.76, 3.15, 17.53], [5.7, 3.38, 17.68], [4.12, 0.73, 18.02], [1.19, 8.2, 18.22], [1.52, 4.63, 18.23], [1.42, 11.82, 18.24], [1.71, 1.07, 18.26], [4.56, 8.53, 18.45], [0.0, 6.06, 18.75], [2.94, 5.94, 18.92], [0.0, 12.92, 19.22], [2.94, 12.8, 19.39], [1.62, 10.33, 19.7], [4.65, 3.42, 19.89], [4.36, 7.05, 19.91], [4.46, 14.23, 19.91], [4.13, 10.66, 19.93], [1.18, 3.76, 20.12], [2.76, 1.12, 20.46], [5.7, 1.34, 20.62], [0.18, 8.0, 20.9], [3.12, 8.23, 21.05], [4.7, 5.58, 21.39], [1.75, 13.05, 21.58], [1.42, 9.48, 21.6], [1.52, 2.3, 21.6], [1.23, 5.92, 21.62], [4.28, 13.4, 21.8], [3.0, 10.89, 22.0], [0.05, 10.83, 22.38], [2.88, 3.47, 22.61], [5.83, 3.27, 22.63], [1.25, 0.84, 23.11], [4.14, 8.22, 23.17], [4.41, 11.9, 23.3], [4.41, 4.7, 23.25], [4.74, 0.97, 23.17], [1.78, 8.53, 23.44], [0.34, 5.77, 23.85], [3.22, 6.22, 23.94], [2.55, 12.75, 23.98], [5.52, 13.19, 24.37], [4.01, 10.47, 24.79], [1.31, 3.77, 24.84], [1.47, 14.26, 25.05], [1.52, 7.15, 25.09], [1.55, 10.97, 25.06], [4.6, 3.79, 25.16], [0.24, 1.26, 26.02], [3.08, 1.0, 25.55], [5.71, 8.04, 25.76], [2.68, 8.34, 26.3], [1.83, 5.53, 26.29], [5.16, 12.92, 27.29], [4.4, 2.19, 26.35], [4.39, 9.32, 26.39], [3.89, 5.44, 27.12], [1.37, 12.82, 26.5], [5.06, 10.78, 27.49], [3.81, 3.32, 27.78], [1.63, 1.39, 39.22], [2.58, 13.95, 37.68], [0.59, 13.96, 36.14], [1.55, 1.38, 33.18], [2.54, 13.94, 31.67], [0.54, 13.94, 30.1], [1.63, 4.98, 39.22], [2.58, 3.17, 37.68], [0.59, 3.19, 36.14], [1.56, 4.97, 33.2], [2.51, 3.14, 31.65], [0.52, 3.19, 30.09], [4.57, 3.19, 39.22], [5.52, 1.38, 37.68], [3.54, 1.39, 36.14], [4.5, 3.18, 33.18], [5.45, 1.38, 31.62], [3.46, 1.37, 30.09], [1.63, 8.57, 39.22], [2.58, 6.77, 37.68], [0.59, 6.78, 36.14], [1.56, 8.58, 33.2], [2.52, 6.79, 31.7], [0.54, 6.77, 30.1], [4.57, 6.78, 39.22], [5.52, 4.97, 37.68], [3.54, 4.98, 36.14], [4.51, 6.78, 33.2], [5.48, 4.96, 31.65], [3.44, 5.0, 30.17], [1.63, 12.17, 39.22], [2.58, 10.36, 37.68], [0.59, 10.37, 36.14], [1.57, 12.16, 33.2], [2.55, 10.35, 31.64], [0.55, 10.37, 30.14], [4.57, 10.37, 39.22], [5.52, 8.56, 37.68], [3.54, 8.58, 36.14], [4.51, 10.36, 33.2], [5.48, 8.55, 31.63], [3.49, 8.57, 30.06], [4.57, 13.96, 39.22], [5.52, 12.16, 37.68], [3.54, 12.17, 36.14], [4.51, 13.96, 33.19], [5.48, 12.12, 31.67], [3.47, 12.16, 30.12]], "relaxed_positions_A": [[1.96, 10.78, 6.86], [0.89, 3.33, 7.17], [4.57, 1.22, 8.28], [2.0, 8.69, 7.6], [1.45, 4.72, 8.43], [1.52, 11.81, 8.43], [0.79, 1.23, 7.61], [4.01, 8.55, 8.51], [3.12, 5.75, 8.48], [0.09, 5.98, 9.01], [2.85, 13.03, 9.18], [5.7, 12.73, 8.86], [1.38, 10.15, 9.56], [4.3, 3.12, 9.79], [4.31, 6.91, 9.7], [4.43, 14.15, 9.72], [4.56, 10.31, 9.97], [1.88, 3.51, 9.97], [0.41, 0.81, 10.37], [3.37, 1.28, 10.81], [2.67, 7.77, 10.91], [5.53, 8.26, 10.93], [4.08, 5.46, 11.33], [1.14, 13.05, 11.59], [1.47, 9.3, 11.52], [1.48, 2.12, 11.49], [1.73, 5.79, 11.64], [4.64, 13.19, 11.68], [0.06, 10.75, 12.12], [3.02, 10.55, 12.14], [5.81, 3.18, 12.36], [2.87, 3.15, 12.76], [1.62, 0.63, 12.97], [4.65, 8.09, 13.16], [4.36, 11.72, 13.18], [4.46, 4.53, 13.18], [4.13, 0.97, 13.2], [1.18, 8.43, 13.39], [2.76, 5.79, 13.73], [5.7, 6.01, 13.89], [0.18, 12.67, 14.16], [3.12, 12.9, 14.32], [4.7, 10.26, 14.66], [1.75, 3.35, 14.85], [1.42, 14.15, 14.87], [1.52, 6.97, 14.87], [1.23, 10.59, 14.89], [4.26, 3.68, 15.09], [2.94, 1.21, 15.39], [0.0, 1.1, 15.56], [2.94, 8.07, 15.86], [0.0, 7.95, 16.03], [1.32, 5.48, 16.33], [4.17, 12.94, 16.52], [4.46, 2.2, 16.54], [4.36, 9.38, 16.55], [4.69, 5.82, 16.56], [1.76, 13.28, 16.76], [0.18, 10.64, 17.1], [3.12, 10.86, 17.25], [2.76, 3.15, 17.53], [5.7, 3.38, 17.68], [4.12, 0.73, 18.02], [1.19, 8.2, 18.22], [1.52, 4.63, 18.23], [1.42, 11.82, 18.24], [1.71, 1.07, 18.26], [4.56, 8.53, 18.45], [0.0, 6.06, 18.75], [2.94, 5.94, 18.92], [0.0, 12.92, 19.22], [2.94, 12.8, 19.39], [1.62, 10.33, 19.7], [4.65, 3.42, 19.89], [4.36, 7.05, 19.91], [4.46, 14.23, 19.91], [4.13, 10.66, 19.93], [1.18, 3.76, 20.12], [2.76, 1.12, 20.46], [5.7, 1.34, 20.62], [0.18, 8.0, 20.9], [3.12, 8.23, 21.05], [4.7, 5.58, 21.39], [1.75, 13.05, 21.58], [1.42, 9.48, 21.6], [1.52, 2.3, 21.6], [1.23, 5.92, 21.62], [4.3, 13.4, 21.82], [3.01, 10.88, 22.03], [0.08, 10.85, 22.43], [2.85, 3.48, 22.65], [5.82, 3.27, 22.65], [1.23, 0.82, 23.11], [4.15, 8.24, 23.17], [4.41, 11.9, 23.3], [4.4, 4.72, 23.25], [4.74, 0.99, 23.17], [1.79, 8.55, 23.46], [0.34, 5.77, 23.85], [3.22, 6.24, 23.93], [2.54, 12.76, 23.98], [5.49, 13.17, 24.45], [3.99, 10.48, 24.8], [1.32, 3.74, 24.81], [1.48, 14.26, 25.06], [1.53, 7.14, 25.08], [1.55, 10.94, 25.01], [4.55, 3.83, 25.18], [0.23, 1.28, 25.98], [3.07, 1.02, 25.56], [5.72, 8.03, 25.76], [2.69, 8.33, 26.31], [1.87, 5.51, 26.27], [5.07, 12.91, 27.09], [4.4, 2.21, 26.36], [4.39, 9.32, 26.38], [3.95, 5.43, 27.03], [1.34, 12.83, 26.51], [5.0, 10.78, 27.51], [3.92, 3.33, 27.84], [1.68, 1.38, 39.34], [2.63, 13.94, 37.8], [0.65, 13.96, 36.26], [1.54, 1.38, 33.19], [2.52, 13.95, 31.67], [0.53, 13.96, 30.09], [1.68, 4.97, 39.34], [2.63, 3.17, 37.8], [0.65, 3.18, 36.26], [1.55, 4.98, 33.21], [2.49, 3.16, 31.67], [0.52, 3.19, 30.1], [4.62, 3.18, 39.34], [5.57, 1.37, 37.8], [3.59, 1.38, 36.26], [4.49, 3.18, 33.19], [5.44, 1.39, 31.64], [3.45, 1.38, 30.11], [1.68, 8.57, 39.34], [2.63, 6.76, 37.8], [0.65, 6.77, 36.26], [1.56, 8.58, 33.21], [2.51, 6.78, 31.69], [0.53, 6.77, 30.11], [4.62, 6.77, 39.34], [5.57, 4.96, 37.8], [3.59, 4.98, 36.26], [4.5, 6.79, 33.21], [5.45, 4.98, 31.67], [3.44, 4.99, 30.18], [1.68, 12.16, 39.34], [2.63, 10.35, 37.8], [0.65, 10.36, 36.26], [1.56, 12.16, 33.2], [2.52, 10.36, 31.66], [0.54, 10.37, 30.11], [4.62, 10.36, 39.34], [5.57, 8.55, 37.8], [3.59, 8.57, 36.26], [4.5, 10.37, 33.2], [5.46, 8.58, 31.65], [3.47, 8.57, 30.09], [4.62, 13.95, 39.34], [5.57, 12.15, 37.8], [3.59, 12.16, 36.26], [4.5, 13.95, 33.19], [5.46, 12.15, 31.64], [3.46, 12.16, 30.12]], "largest_force_eV_per_A": 0.042}, "notes_on_the_results": {"warnings": ["PbZrO₃'s bare levels, and so the dipole, are those of its partly filled plane, and may be far from a real surface's. So may the line-up, where the crystals hardly bond.", "TiSe₂ has few states at its Fermi level, which its faces, strain or doping can therefore move, and it's calculated without spin–orbit coupling."]}, "run_times": ["structure search with the learned potential PET-MAD and D3 (168 atoms): 358 s on 16 vCPUs (Intel Xeon).", "r²SCAN+rVV10 potentials and edges of a bulk crystal in our DFT code (40 atoms): 16 s on 16 vCPUs (Intel Xeon).", "HSE06 band edges of a bulk crystal in our DFT code (40 atoms): 50 s on 60 vCPUs (AMD EPYC).", "r²SCAN+rVV10 relaxation of a slab in our DFT code, 3 runs (48 to 168 atoms): 99 to 838 s each on 16 vCPUs (Intel Xeon).", "r²SCAN+rVV10 single point of a slab in our DFT code, 2 runs (120 to 168 atoms): 268 to 673 s each on 60 vCPUs (Intel Xeon).", "r²SCAN+rVV10 single point of a slab in our DFT code (48 atoms): 298 s on 16 vCPUs (Intel Xeon)."]}